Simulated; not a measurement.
{"solid": "Zn3P2", "about": "A crystal that was tested as a rival to conductors in their atomic layer deposition. It may be unstable, or no solid at these temperatures. It was relaxed from 2 structures of databases, of which the lowest goes on, with no shaking. No other forms were searched, so this needn't be the lowest or the usual one.", "method": "Plane-wave PAW DFT, with no Hubbard U or spin–orbit coupling. rev-vdW-DF2 made the structures, and the other functionals are single points on those. Each energy had a search for lower electronic states, and is extrapolated to no smearing. optB88-vdW is close kin to rev-vdW-DF2, so their agreement shows little, and RPBE has no dispersion, which leaves layered and molecular crystals strained or unbound. Every functional's thermal terms come from rev-vdW-DF2's harmonic phonons (by phonopy), at a fixed volume, with no electronic, magnetic or configurational entropy. Melting, sublimation and other changes of phase are ignored.", "lab_check": "This sort of solid hasn't been checked against measurements here.", "formation_in_eV_an_atom": {"from": "solid Zn and black phosphorus", "static_energy": {"rev-vdW-DF2": -0.189, "r²SCAN+rVV10": -0.26, "optB88-vdW": -0.216, "RPBE": -0.233}, "agreement_on_that": "The methods agree on the sign, and range over 0.07 eV an atom, or 32% of their mean.", "enthalpy_at_298_K": {"rev-vdW-DF2": -0.19, "r²SCAN+rVV10": -0.26, "optB88-vdW": -0.216, "RPBE": -0.234}, "free_energy_at_200_°C": {"rev-vdW-DF2": -0.201, "r²SCAN+rVV10": -0.272, "optB88-vdW": -0.227, "RPBE": -0.245}, "free_energy_at_300_°C": {"rev-vdW-DF2": -0.203, "r²SCAN+rVV10": -0.274, "optB88-vdW": -0.23, "RPBE": -0.248}, "free_energy_at_400_°C": {"rev-vdW-DF2": -0.206, "r²SCAN+rVV10": -0.277, "optB88-vdW": -0.232, "RPBE": -0.25}}, "in_rev-vdW-DF2": {"space_group": "P4_2/nmc (137)", "volume_in_Å³_an_atom": 18.68, "shortest_distances_in_Å": {"P–Zn": 2.328, "Zn–Zn": 3.024}, "structure": {"cell": {"a_Å": 8.09, "b_Å": 8.09, "c_Å": 11.416, "alpha": 90.0, "beta": 90.0, "gamma": 90.0}, "fractional_positions": "Zn 0.5000 0.7158 0.6053; Zn 0.7842 0.0000 0.1053; Zn 0.2158 0.0000 0.1053; Zn 0.0000 0.7842 0.8947; Zn 0.0000 0.2158 0.8947; Zn 0.5000 0.2842 0.6053; Zn 0.7158 0.5000 0.3947; Zn 0.2842 0.5000 0.3947; Zn 0.5000 0.7849 0.8864; Zn 0.7151 0.0000 0.3864; Zn 0.2849 0.0000 0.3864; Zn 0.0000 0.7151 0.6136; Zn 0.0000 0.2849 0.6136; Zn 0.5000 0.2151 0.8864; Zn 0.7849 0.5000 0.1136; Zn 0.2151 0.5000 0.1136; Zn 0.5000 0.7466 0.1499; Zn 0.7534 0.0000 0.6499; Zn 0.2466 0.0000 0.6499; Zn 0.0000 0.7534 0.3501; Zn 0.0000 0.2466 0.3501; Zn 0.5000 0.2534 0.1499; Zn 0.7466 0.5000 0.8501; Zn 0.2534 0.5000 0.8501; P 0.5000 0.5000 0.7451; P 0.0000 0.0000 0.2451; P 0.0000 0.0000 0.7549; P 0.5000 0.5000 0.2549; P 0.5000 0.0000 0.7466; P 0.5000 0.0000 0.2466; P 0.0000 0.5000 0.7534; P 0.0000 0.5000 0.2534; P 0.7543 0.7543 0.5000; P 0.7457 0.2543 0.0000; P 0.2543 0.7457 0.0000; P 0.2457 0.2457 0.5000; P 0.7457 0.7457 0.0000; P 0.7543 0.2457 0.5000; P 0.2457 0.7543 0.5000; P 0.2543 0.2543 0.0000"}, "other_forms": [{"space_group": "Ia-3 (206)", "higher_by_eV_an_atom": 0.024}], "phonons": {"atoms_in_the_supercell": 40, "highest_in_cm⁻¹_with_no_LO–TO_splitting": 351, "zero_point_energy_in_eV_an_atom": 0.032, "entropy_at_298_K_in_J/K_a_mole_of_formula_units": 187.1}}, "Kohn–Sham_gap_in_eV_on_the_k-mesh,_which_can_miss_the_band_edges_or_a_crossing": {"rev-vdW-DF2": 0.28, "r²SCAN+rVV10": 0.69, "optB88-vdW": 0.28, "RPBE": 0.43}, "run_times": ["rev-vdW-DF2 relaxation of a crystal, 2 runs (40 atoms): 14 to 24 s each on 16 vCPUs (AMD EPYC).", "rev-vdW-DF2 single point, with a search for lower electronic states, 2 runs (40 atoms): 38 to 39 s each on 16 vCPUs (AMD EPYC).", "r²SCAN+rVV10 single point, with a search for lower electronic states (40 atoms): 49 s on 16 vCPUs (AMD EPYC).", "optB88-vdW single point, with a search for lower electronic states (40 atoms): 42 s on 16 vCPUs (AMD EPYC).", "RPBE single point, with a search for lower electronic states (40 atoms): 30 s on 16 vCPUs (AMD EPYC).", "rev-vdW-DF2 forces for phonopy's finite displacements, in the DFT code (40 atoms): 84 s on 16 vCPUs (AMD EPYC)."]}